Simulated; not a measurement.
{"formula": "CaPtP2O7", "space_group": "Imma", "property": "orbital make-up of the electronic states", "method": {"name": "r²SCAN, with Löwdin's projections of the states", "program": "our DFT code", "known_error": "In our tests on 61 crystals, our DFT code and VASP agreed within 0.05 eV on a centre and 1 point on a share nine times in ten, but another choice of orbitals often changes a share by 10 to 60% of itself, and typically moves a centre by 0.1 eV, or by 0.3 for an early metal's d and 0.7 for a metal's p."}, "notes": ["Our DFT code projects the states on free atoms' orbitals, made orthogonal by Löwdin's method, and our own script averages over energy, so counts and shares are approximate.", "A shell's centre is the mean energy of the middle 80% of its filled states, over all its element's atoms, and its marks are the means around their 10% and 90% points. Its count includes its share of the bonds, so a formally empty shell has one too.", "Energies are from the valence-band top, and states are counted down to −12 eV. A shell may have gaps between its marks, so its centre is a mean and needn't be a level. Weight in a distant band can pull a mark far out, and the centre too.", "The shares of the highest filled and the lowest empty state are means over any states that are degenerate with them. Those within 0.3 eV can differ, since a flatter band nearby can outweigh that state.", "The rest of the states lies in shells that aren't named, such as most elements' outer s, or in no orbital, as between the atoms. Most metals' empty p shells aren't projected on, so their neighbours' counts and shares take in part of that weight.", "The empty d shell of Ca is projected on for the shares, and not for the counts.", "The d shell of Ca is wide enough to take in part of the neighbours' states, so its weight in the filled states can be too high.", "These states are calculated without spin–orbit coupling, which would split Pt 5d."], "caution": "Some of these results are doubtful; see the notes after them.", "structure": {"cell": {"a": 5.938, "b": 12.95, "c": 7.252}, "sites": [["Ca", "4a", 0, 0, 0], ["Pt", "4c", 0.25, 0.25, 0.25], ["P", "8h", 0, 0.1392, 0.561], ["O", "4e", 0, 0.25, 0.6608], ["O", "8h", 0, 0.0574, 0.7037], ["O", "16j", 0.2178, 0.1361, 0.4434]], "relaxed_in": "r²SCAN", "starting_structure": "a guess, made by putting other elements into another crystal's structure, and relaxing or resizing it with learned potentials"}, "values": {"filled_shells": {"Pt 5d": {"electrons_per_atom": 8.4, "centre_eV": -3.55, "lower_mark_eV": -8.0, "upper_mark_eV": -1.7}, "P 3p": {"electrons_per_atom": 1.0, "centre_eV": -8.4, "lower_mark_eV": -10.0, "upper_mark_eV": -5.1}, "O 2p": {"electrons_per_atom": 4.9, "centre_eV": -6.25, "lower_mark_eV": -9.4, "upper_mark_eV": -4.0}}, "shares_within_0.3_eV_of_the_valence_band_top_percent": {"Pt 5d": 82, "O 2p": 10, "the rest": 8}, "shares_within_0.3_eV_of_the_conduction_band_bottom_percent": {"Pt 5d": 57, "O 2p": 28, "P 3p": 3, "Ca 3d": 2, "the rest": 10}, "shares_of_the_highest_filled_state_percent": {"Pt 5d": 83, "O 2p": 10, "the rest": 6}, "shares_of_the_lowest_empty_state_percent": {"Pt 5d": 57, "O 2p": 25, "P 3p": 5, "Ca 3d": 2, "the rest": 12}}, "ground_state": {"method": "r²SCAN", "program": "our DFT code", "energy_above_hull_meV_per_atom": 9, "magnetic_order": "none"}, "notes_on_the_results": {"notes": ["What a shell has below the lowest energy that is counted, as in the 2s bands of N, O and F, is left out, so its count can be short. That limit may run through a band here, so the marks and centres of P 3p may depend on it.", "The remaining notes are on the crystal's structure and ground state.", "The crystal's relaxation began in space group Pnma with 44 atoms in the primitive cell, and ended within 0.03 Å of the higher symmetry of space group Imma.", "In our tests on compounds of Rh, Ir, Pd, Pt or Au with oxygen or a halogen, so narrow a gap in r²SCAN was typically 45 to 65% narrower than HSE06's, which may itself be too wide."]}, "run_times": {"this_property": ["Our DFT code, r²SCAN single point with density of states, 2 runs (22 atoms, 6×6×6 k-mesh, 11×11×11 k-mesh for the density of states): 37 to 40 s each on 16 vCPUs (AMD EPYC).", "Of these, the runs added for the analysis of the shells (methods run: r²SCAN) used 11 vCPU-minutes.", "Of these, the runs added for the analysis of the band edges (methods run: r²SCAN) used 9.9 vCPU-minutes.", "A calculation may also rest on runs that weren't added for it."]}}